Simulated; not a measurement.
{"formula": "Ca5Ge2As6", "space_group": "Pbam", "property": "band gap", "method": {"name": "HSE06, without phonons or spin–orbit coupling, but for the values that name the coupling", "program": "dft", "known_error": "In our tests on 27 semiconductors to which it gave under 1 eV, HSE06 missed the measured gap by 0.2 eV on average."}, "notes": ["The change that spin–orbit coupling makes to the gap is from HSE06 made self-consistent with it.", "Coordinates of k are in the reciprocal axes of the conventional cell."], "values": {"band_gap_eV": 0.45, "gap_type": "indirect", "valence_top_at": "zone-boundary point k = (0, 0.5, 0)", "conduction_bottom_at": "Γ", "least_direct_gap_eV": 0.53, "least_direct_gap_at": "Γ", "band_gap_with_spin_orbit_eV": 0.44, "gap_type_with_spin_orbit": "indirect, but nearly direct", "least_direct_gap_with_spin_orbit_eV": 0.47}, "structure": {"cell": {"a": 11.806, "b": 13.302, "c": 4.029}, "sites": [["Ca", "2a", 0, 0, 0], ["Ca", "4g", 0.1235, 0.2405, 0], ["Ca", "4g", 0.1303, 0.5662, 0], ["Ge", "4h", 0.2144, 0.895, 0.5], ["As", "4g", 0.1313, 0.8049, 0], ["As", "4h", 0.0795, 0.3953, 0.5], ["As", "4h", 0.1709, 0.0756, 0.5]], "relaxed_in": "r²SCAN", "starting_structure": "a guess, made by putting other elements into another crystal's structure, and relaxing or resizing it with learned potentials"}, "ground_state": {"method": "r²SCAN", "program": "dft", "energy_above_hull_meV_per_atom": 26, "band_gap_eV": 0.18, "magnetic_order": "none"}, "notes_on_the_results": {"notes": ["At their nearest, the two edges' k-points lie 0.24 Å⁻¹ apart."]}, "run_times": {"this_property": ["HSE06 single point with band energies, 2 runs (26 atoms, 24 k-points): 39 s (bands at 3 k-points) and 44 s (bands at 4 k-points) on 32 vCPUs (AMD EPYC).", "HSE06 single point with band energies, 2 runs (26 atoms, 6 k-points): 26 s (bands at 5 k-points) and 30 s (bands at 4 k-points) on 16 vCPUs (AMD EPYC).", "r²SCAN+SOC single point with band energies (26 atoms, 20 k-points, with a search for the band edges over many further k-points): 45 s on 16 vCPUs (AMD EPYC).", "HSE06+SOC single point with band energies, 2 runs (26 atoms, 6 k-points): 72 s (bands at 1 k-point) and 2.5 min (bands at 4 k-points) on 32 vCPUs (AMD EPYC).", "Together these used 3.1 vCPU-hours."]}}